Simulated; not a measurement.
{"formula": "Ta3NbMn8", "space_group": "P3m1", "property": "magnetic ground state among collinear orders", "method": {"name": "r²SCAN", "program": "dft", "known_error": "On metals of V to Ni other than oxides and halides in our tests, it told rightly whether a magnet has a net moment or is an antiferromagnet in 82 of 96, made strong magnets' net moments 14% too large on average, and gave moments to 13 of 22 that have no magnetic order. Its competing phases and elements may have used any of our builds. Put on one zero, their energies agreed within 0.13 meV per atom in nine of ten, but about one magnetic run in fifty ended in another state."}, "notes": ["The moments are spins alone, and a site's is that within a sphere whose radius is about 0.4 of its atom's shortest bond.", "A label such as Ta1 counts that element's sites, in the structure's order.", "The values with spin–orbit coupling rest on a further run, with no atom moved and the spins started along c. All the others leave it out.", "Plain r²SCAN's moments in the antiferromagnetic metals that we tested were about right where the measured ones are large, but 1 to 2 μB too high where those are about 2 μB or less. Plain r²SCAN also gives moments, small or large, to many metals that have no magnetic order."], "caution": "Some of these results are doubtful; see the notes after them.", "values": {"magnetic_order": "antiferromagnetic", "kind_of_order_is_decided_in_this_method": true, "net_moment_μB_per_formula_unit": 0.0, "site_moments_μB": {"Ta1": [0.05, -0.05], "Ta3": [0.06, -0.06], "Nb": [0.06, -0.06], "Mn1": [2.67, -2.67], "Mn2": [2.76, -2.76], "Mn3": [2.81, -2.81], "Mn4": [2.82, -2.82]}, "with_spin_orbit": {"sizes_of_spin_moments_μB": {"Mn": {"from": 2.67, "to": 2.82}}}, "without_it_on_the_same_k_points": {"sizes_of_spin_moments_μB": {"Mn": {"from": 2.67, "to": 2.83}}}, "list_of_orders": [{"order": "the ground state's order (spins opposed in 2/3 of the Mn4–Mn4 pairs at 2.38 Å, all of the Mn1–Mn4 pairs at 2.45 Å and all of the Mn1–Mn3 pairs at 2.45 Å)", "energy_meV_per_magnetic_atom": -73}, {"order": "spins opposed in 2/3 of the Mn4–Mn4 pairs at 2.38 Å, none of the Mn1–Mn4 pairs at 2.45 Å and none of the Mn1–Mn3 pairs at 2.45 Å (1.3 to 2.2 μB on Mn)", "energy_meV_per_magnetic_atom": -66}, {"order": "spins opposed in 2/3 of the Mn4–Mn4 pairs at 2.38 Å, none of the Mn1–Mn4 pairs at 2.45 Å and all of the Mn1–Mn3 pairs at 2.45 Å", "energy_meV_per_magnetic_atom": -42}, {"order": "parallel spins on Mn1, Mn2, Mn3 and Mn4 with Nb opposed (0.9 to 2.0 μB on Mn)", "energy_meV_per_magnetic_atom": 0}]}, "structure": {"cell": {"a": 4.986, "c": 8.002}, "sites": [["Ta", "1a", 0, 0, 0], ["Ta", "1a", 0, 0, 0.3627], ["Ta", "1b", "1/3", "2/3", 0.4992], ["Nb", "1b", "1/3", "2/3", 0.8628], ["Mn", "1c", "2/3", "1/3", 0.4315], ["Mn", "1c", "2/3", "1/3", 0.9316], ["Mn", "3d", 0.495, 0.505, 0.182], ["Mn", "3d", 0.8384, 0.1616, 0.6805]], "relaxed_in": "r²SCAN", "starting_structure": "a guess, made by putting other elements into another crystal's structure, and relaxing or resizing it with learned potentials"}, "ground_state": {"method": "r²SCAN", "program": "dft", "energy_above_hull_meV_per_atom": 0}, "notes_on_the_results": {"notes": ["By their coarse meshes of k-points, the list's energies can be several meV off.", "Spins are opposed in 2/3 of the Mn4–Mn4 pairs at 2.42 Å and in 2/3 of the Mn3–Mn3 pairs at 2.42 Å.", "This is the lowest state found from 73 collinear starts. The list's distances and energies, per Mn, are from rougher runs with fewer k-points, on one structure from earlier in the search, far from the final one. With the two compared states relaxed and with the full k-points, this state lies 105 meV per Mn below parallel spins. The list leaves out further states, from −36 up.", "By our own fit to the orders' energies, the couplings compete. So a non-collinear order, which this search leaves out, may be lower.", "In its magnetic order, a distortion strains the crystal by up to 1.2% and shifts atoms by up to 0.09 Å, which is averaged out in the structure that is given."]}}